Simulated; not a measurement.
{"formula": "Y2RuAg2", "space_group": "I4/mmm", "property": "Bader charges", "method": {"name": "r²SCAN, with Bader's analysis of the density", "program": "our DFT code", "known_error": "In our tests on over 100 crystals, our DFT code's and VASP's mean charges of an element differed by 0.01 e in the median, and by about 0.3 e at most, in perchlorates, where our DFT code's match a calculation with all the electrons."}, "notes": ["A Bader charge is not an oxidation state: in a salt it's usually smaller, and in an alloy it also counts how the atoms share the space.", "Our own script averages the atoms' charges, and gives any maximum of the density on a bond between two like atoms of a non-metal or metalloid to those atoms.", "Electrons between the atoms, as in an electride, count as an atom's unless the density has a maximum there."], "values": {"mean_charges_e": {"Y": 1.57, "Ru": -1.83, "Ag": -0.65}, "mean_basin_volumes_Å3": {"Y": 15.4, "Ru": 27.5, "Ag": 22.4}}, "structure": {"cell": {"a": 3.513, "c": 16.689}, "sites": [["Y", "4e", 0, 0, 0.4025], ["Ru", "2a", 0, 0, 0], ["Ag", "4e", 0, 0, 0.2082]], "relaxed_in": "r²SCAN", "starting_structure": "a guess, made by putting other elements into another crystal's structure, and relaxing or resizing it with learned potentials"}, "ground_state": {"method": "r²SCAN", "program": "our DFT code", "energy_above_hull_meV_per_atom": 0, "magnetic_order": "none"}, "run_times": {"this_property": ["Our DFT code, r²SCAN single point with Bader charges (5 atoms, 800 k-points): 12 s on 4 vCPUs (AMD EPYC)."]}}